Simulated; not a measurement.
{"property": "nucleation of a metal on a surface: a small cluster, flat against heaped", "metal": "Re", "atoms": 2, "substrate": "Ir(111)", "series": ["Re clusters on Ir(111), by the number of atoms", "Clusters of 2 atoms on Ir(111), by the metal", "Clusters of 2 Re atoms, by the substrate"], "slab": "The slab was cut from the bulk crystal, and its lowest 32 atoms are held. Its cell has 64 atoms.", "method": "Plane-wave PAW DFT, with a dipole correction, a 3×3 k-mesh and 0.15 eV of Gaussian smearing, from which the energies are extrapolated to none. r²SCAN+rVV10 (cutoff 570 eV) chose the structures. RPBE (420 eV) and PBEsol (420 eV) relaxed those again wherever they give a value, with no wider search. Each of these has its own lattice constant. In the DFT code each final energy had a search for lower electronic states with collinear spins, which doesn't try every magnetic order. There is no spin–orbit, zero-point or thermal term, and no vibrations were calculated. The free atom is in each method's lowest state, which needn't be the real atom's.", "search": "The learned potentials PET-MAD-S v1.6.0 and PET-OMat-S v1.0.0 (with D3) relaxed 200 random, grown and altered starts, and any that split or came within 4.3 Å of its periodic image was dropped. r²SCAN+rVV10 at 450 eV on a 2×2 k-mesh shifted off Γ began to relax 4 of their low structures, and went on with 1, of which 1 had the full settings. A potential also chose some of the relaxations' steps, but every structure here ends on DFT's own forces (at most 0.06 eV/Å, or 0.08 in the other relaxed methods).", "definitions": "A cluster is heaped if an atom sits on top of others, or stands over 1.2 Å above one and clearly further from the slab, so an upright one counts. Any other is called flat, and can be tilted, puckered or even three-dimensional. Either may be a saddle. One under which a bond of the slab has parted counts apart, as reacted. Reactions, alloying and defects weren't searched for. But for their difference, the energies are of the lower of flat and heaped, and a positive binding is a gain.", "known_errors": "This method missed our own marks against measurements. In r²SCAN+rVV10, dimers' binding on metals had a median error of 47% (0.09 eV; always guessing the measured median gives 34%), too strong in 6 of 14, with the right sign in 10 of 11 changes over 0.1 eV. Lone atoms' binding, nearly all on metals, had a median error of 26% (0.53 eV; always guessing the measured median gives 15%), too strong in 21 of 26, with the right sign in 48 of 62 changes over 0.1 eV. Whether the flat cluster of six is the lower gave the observed wetting in 50 of 59 pairs, and wrongly said 'wets' in 9 and 'does not wet' in 0, while guessing that metals alone are wetted gets 50. No nitride, silica or passivated face was among these. A search of twice the effort from another seed, on 25 random pairs of this sort, ended over 0.1 eV lower for 8 of 129 structures and as much higher for 1 (by at most 1.2 eV, or 11% of that one's binding against free atoms). It found 6 forms that the first hadn't, and missed 3. With a denser mesh (and a metal one layer thicker) or a wider sheet, the binding per atom of 12 clusters of four against free atoms moved by at most 0.09 eV (2%). Heaped less flat moved by at most 0.11 eV (10% of its mean size), but for one case whose new search missed the lowest heap, by 2.0 eV.", "energies_eV": {"binding per atom, against lone adatoms": {"r²SCAN+rVV10": 0.34, "RPBE": 0.29, "PBEsol": 0.36}, "binding of the last atom, against a lone adatom": {"r²SCAN+rVV10": 0.69, "RPBE": 0.59, "PBEsol": 0.73}, "energy per atom over the bulk metal": {"r²SCAN+rVV10": 2.07, "RPBE": 1.87, "PBEsol": 2.11}, "binding per atom, against free atoms": {"r²SCAN+rVV10": 5.89, "RPBE": 5.18, "PBEsol": 6.67}}, "agreement_on_the_sign": {"binding per atom, against lone adatoms": "all 3 methods agree"}, "forms_not_found": {"heaped": "The potentials' search gave no heaped structure, so DFT tried none."}, "structures_in_r²SCAN+rVV10": {"surface_cell_ang": [[10.84, 0.0], [5.42, 9.39]], "flat": {"shape": "a line", "raised_atoms": 0, "distances_between_neighbours_ang": [2.33], "each_atom's_nearest_in_the_slab_ang": ["Ir 2.34, Ir 2.47, Ir 2.63", "Ir 2.34, Ir 2.47, Ir 2.63"], "heights_over_the_clean_slab's_highest_atom_but_H_ang": [1.91, 1.91], "largest_move_of_a_slab_atom_but_H_ang": 0.18, "bader_charge_e": 0.74, "atoms'_Hirshfeld_moments_muB": [0.0, 0.0], "moment_of_the_cell_muB": 0.0, "work_function_eV": 4.59, "binding_within_the_cluster_lifted_off_and_frozen_eV": 2.48, "binding_of_that_frozen_cluster_to_the_slab_eV": 9.3, "distance_to_its_periodic_image_ang": 8.5, "atoms_from_its_middle_ang": ["Re 0.58 -1.01 0.00", "Re -0.58 1.01 0.00"], "nearest_slab_atoms_ang": ["Ir 1.98 -0.44 -1.80", "Ir 0.61 1.93 -1.80", "Ir -0.97 -0.56 -1.87", "Ir -2.27 1.87 -1.83", "Ir 0.49 -2.90 -1.83"]}}, "lone_adatom": {"binding_against_the_free_atom_eV": {"r²SCAN+rVV10": 5.55, "RPBE": 4.88, "PBEsol": 6.31}, "in_r²SCAN+rVV10": {"each_atom's_nearest_in_the_slab_ang": ["Ir 2.33, Ir 2.33, Ir 2.33"], "heights_over_the_clean_slab's_highest_atom_but_H_ang": [1.69], "largest_move_of_a_slab_atom_but_H_ang": 0.19, "bader_charge_e": 0.48, "atoms'_Hirshfeld_moments_muB": [0.0], "moment_of_the_cell_muB": 0.0, "work_function_eV": 4.76}}, "free_atom's_unpaired_electrons": {"r²SCAN+rVV10": 5.0, "RPBE": 5.0, "PBEsol": 5.0}, "bulk_metal_cohesive_energy_eV": {"r²SCAN+rVV10": 7.96, "RPBE": 7.04, "PBEsol": 8.79}, "clean_slab_in_r²SCAN+rVV10": {"work_function_eV": 5.57}, "run_times": ["search for a cluster's structures on the learned potential PET-MAD-S v1.6.0, 2 runs (65 to 66 atoms): 120 to 233 s each on 8 vCPUs (AMD EPYC, Intel Xeon).", "search for a cluster's structures on the learned potential PET-OMat-S v1.0.0, 2 runs (65 to 66 atoms): 66 to 185 s each on 8 vCPUs (AMD EPYC).", "r²SCAN+rVV10 points of a first look at a cluster (first steps chosen on PET-MAD-S v1.6.0, corrected to them), in the DFT code, 4 runs (65 to 66 atoms): 21 to 25 s each on one H100.", "r²SCAN+rVV10 points of a first look at a cluster (first steps chosen on PET-OMat-S v1.0.0, corrected to them), in the DFT code, 4 runs (65 to 66 atoms): 20 to 26 s each on one H100.", "r²SCAN+rVV10 points that relax a cluster, with the search for lower states (first steps chosen on PET-MAD-S v1.6.0, corrected to them), in the DFT code, 2 runs (65 to 66 atoms): 50 to 56 s each on one H100.", "RPBE points that relax a cluster, with the search for lower states (first steps chosen on PET-MAD-S v1.6.0, corrected to them), in the DFT code, 2 runs (65 to 66 atoms): 29 s each on one H100.", "PBEsol points that relax a cluster, with the search for lower states (first steps chosen on PET-MAD-S v1.6.0, corrected to them), in the DFT code, 2 runs (65 to 66 atoms): 26 to 27 s each on one H100.", "r²SCAN+rVV10 single points of a cluster lifted off its slab, with the search for lower states, in the DFT code (2 atoms): 17 s on one H100.", "r²SCAN+rVV10 relaxation of a bulk metal in the DFT code, 2 runs (1 to 2 atoms): 12 to 18 s each on 8 vCPUs (AMD EPYC).", "r²SCAN+rVV10 relaxation of a clean slab (64 atoms): 576 s on 16 vCPUs (AMD EPYC).", "test of whether clusters break a slab's bonds, on the learned potential PET-MAD-S v1.6.0 (68 atoms): 68 s on 4 vCPUs (Intel Xeon).", "test of whether clusters break a slab's bonds, on the learned potential PET-OMat-S v1.0.0 (68 atoms): 81 s on 4 vCPUs (AMD EPYC).", "r²SCAN+rVV10 points that relax a cluster (first steps chosen on PET-MAD-S v1.6.0, corrected to them), in the DFT code (65 atoms): 16 s on one H100.", "RPBE relaxation of a bulk metal in the DFT code, 2 runs (1 to 2 atoms): 8 to 9 s each on 8 vCPUs (AMD EPYC).", "RPBE relaxation of a clean slab, 2 runs (64 atoms): 17 to 222 s each on 16 vCPUs (AMD EPYC).", "PBEsol relaxation of a bulk metal in the DFT code, 2 runs (1 to 2 atoms): 8 to 9 s each on 8 vCPUs (AMD EPYC).", "PBEsol relaxation of a clean slab, 2 runs (64 atoms): 17 to 204 s each on 16 vCPUs (AMD EPYC).", "r²SCAN+rVV10 single point of a clean slab, with the search for lower states, in the DFT code (64 atoms): 574 s on 16 vCPUs (AMD EPYC).", "r²SCAN+rVV10 states of a free atom in the DFT code (1 atoms): 43 s on 8 vCPUs (AMD EPYC).", "RPBE single point of a clean slab, with the search for lower states, in the DFT code (64 atoms): 209 s on 16 vCPUs (AMD EPYC).", "RPBE states of a free atom in the DFT code (1 atoms): 10 s on 8 vCPUs (AMD EPYC).", "PBEsol single point of a clean slab, with the search for lower states, in the DFT code (64 atoms): 223 s on 16 vCPUs (AMD EPYC).", "PBEsol states of a free atom in the DFT code (1 atoms): 11 s on 8 vCPUs (AMD EPYC)."]}